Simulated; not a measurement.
{"material": "amorphous Al₅₉Si₂₃Y₁₈ oxide", "family": "silicate, aluminate and oxynitride glasses", "design": {"Al": 59, "Mg": 0, "Sr": 0, "La": 0, "Y": 18, "Sc": 0, "Ta": 0, "Ti": 0, "nitrogen": 0}, "nominal_atomic_percent": {"Al": 22.56, "Si": 8.79, "Y": 6.88, "O": 61.76}, "method": "One small cell of this glass, which a learned potential quenched from the melt. r²SCAN in the DFT code relaxed the atoms without spin, in a cell whose volume the potential had set, and HSE06 was run on the result. A gap lies between a cell's highest filled and lowest empty levels at Γ, so tail and defect states count. The formation energy is from the elements' crystals and O₂ and N₂ molecules, with no correction. The quench is many orders of magnitude faster than any real melt's, and the glass has no hydrogen or pores, so a deposited film may be denser or lighter. This composition may crystallise or unmix when it is really melted.", "check_against_measurements": "None of these values has been checked against measurements.", "atoms_in_the_cell": {"Al": 18, "O": 50, "Si": 7, "Y": 6}, "shows_crystalline_order": false, "formation_energy_ev_per_atom": -3.208, "r2scan_gap_ev": 4.544, "hse06_gap_ev": 5.655, "relaxation": {"converged": true, "steps": 7, "energy_change_ev": -0.069, "largest_force_left_ev_per_angstrom": 0.066}, "structure_from_the_learned_potential": {"cubic_cell_side_angstrom": 10.093, "positions_angstrom": {"Al": [[5.177, 3.738, 0.201], [7.122, 6.1, 5.092], [1.456, 0.84, 6.078], [0.155, 7.528, 2.736], [8.522, 7.132, 7.7], [9.1, 0.388, 7.219], [3.727, 9.232, 4.865], [1.338, 0.329, 2.836], [4.637, 8.863, 9.528], [1.526, 3.709, 4.683], [6.848, 9.375, 4.697], [2.328, 5.491, 0.424], [9.089, 4.516, 2.691], [8.376, 2.953, 9.571], [3.618, 1.471, 8.986], [7.009, 4.281, 7.597], [2.797, 8.067, 1.417], [7.639, 9.73, 9.315]], "O": [[0.778, 5.236, 9.497], [7.708, 3.466, 3.227], [8.856, 8.417, 3.145], [0.223, 3.537, 3.536], [5.297, 9.953, 5.303], [2.816, 6.433, 2.226], [8.675, 6.642, 9.376], [6.993, 0.139, 3.098], [2.7, 9.611, 6.184], [9.872, 6.099, 1.772], [0.652, 4.732, 5.873], [1.057, 6.717, 4.158], [4.343, 2.033, 7.51], [6.616, 3.534, 9.287], [1.979, 1.371, 1.55], [9.896, 1.916, 6.494], [8.749, 3.982, 8.165], [5.939, 4.974, 4.415], [3.148, 10.083, 3.428], [7.532, 5.908, 6.831], [8.645, 4.332, 0.856], [2.31, 7.289, 10.022], [0.79, 0.673, 4.461], [6.801, 7.714, 4.84], [0.631, 9.904, 7.426], [9.939, 7.11, 6.575], [8.142, 1.22, 8.612], [8.05, 9.327, 0.793], [8.808, 5.742, 4.355], [9.492, 0.766, 2.447], [3.272, 9.826, 8.948], [5.143, 2.591, 3.733], [3.595, 7.495, 4.538], [4.867, 7.351, 8.7], [2.839, 6.14, 7.479], [2.25, 2.569, 5.816], [6.671, 3.011, 6.373], [8.272, 8.868, 7.923], [1.313, 8.715, 2.161], [5.94, 9.898, 9.039], [1.945, 3.962, 1.25], [2.9, 4.814, 4.379], [10.025, 2.436, 10.082], [4.321, 8.912, 1.184], [2.186, 2.459, 9.165], [3.956, 5.017, 9.705], [4.531, 2.077, 0.333], [7.947, 0.27, 5.748], [5.215, 4.95, 7.434], [5.623, 4.284, 1.782]], "Si": [[2.748, 6.343, 3.865], [8.366, 9.715, 2.295], [10.092, 6.094, 5.349], [1.451, 2.569, 0.579], [6.096, 3.832, 3.239], [9.48, 5.602, 0.179], [4.22, 5.927, 8.277]], "Y": [[4.628, 0.929, 2.249], [2.022, 8.257, 7.859], [4.474, 3.525, 5.818], [0.721, 3.535, 7.794], [8.95, 1.851, 4.395], [6.142, 1.022, 7.092]]}}, "structure_relaxed_by_dft": {"cubic_cell_side_angstrom": 10.093, "positions_angstrom": {"Al": [[5.174, 3.735, 0.199], [7.118, 6.116, 5.099], [1.448, 0.832, 6.079], [0.165, 7.523, 2.739], [8.502, 7.134, 7.692], [9.108, 0.401, 7.231], [3.739, 9.245, 4.87], [1.318, 0.329, 2.833], [4.636, 8.858, 9.539], [1.532, 3.716, 4.669], [6.865, 9.396, 4.724], [2.335, 5.482, 0.446], [9.097, 4.509, 2.663], [8.385, 2.946, 9.558], [3.603, 1.465, 8.98], [7.005, 4.277, 7.605], [2.801, 8.061, 1.409], [7.632, 9.728, 9.326]], "O": [[0.783, 5.218, 9.52], [7.716, 3.479, 3.214], [8.872, 8.418, 3.147], [0.231, 3.535, 3.515], [5.301, 9.973, 5.291], [2.813, 6.422, 2.222], [8.681, 6.637, 9.367], [7.035, 0.155, 3.128], [2.704, 9.613, 6.181], [9.87, 6.1, 1.769], [0.648, 4.732, 5.858], [1.06, 6.721, 4.167], [4.326, 2.032, 7.505], [6.615, 3.508, 9.285], [1.985, 1.355, 1.543], [9.93, 1.916, 6.506], [8.747, 3.97, 8.155], [5.948, 4.994, 4.402], [3.134, 0.022, 3.451], [7.526, 5.898, 6.833], [8.638, 4.339, 0.841], [2.318, 7.271, 10.023], [0.765, 0.666, 4.466], [6.807, 7.737, 4.89], [0.627, 9.887, 7.427], [9.926, 7.112, 6.576], [8.138, 1.217, 8.619], [8.032, 9.324, 0.809], [8.795, 5.758, 4.354], [9.507, 0.763, 2.437], [3.269, 9.817, 8.956], [5.172, 2.606, 3.735], [3.606, 7.506, 4.513], [4.805, 7.362, 8.662], [2.806, 6.091, 7.476], [2.277, 2.562, 5.772], [6.66, 3.009, 6.38], [8.248, 8.865, 7.927], [1.325, 8.707, 2.168], [5.933, 9.906, 9.066], [1.988, 3.929, 1.243], [2.912, 4.818, 4.374], [10.021, 2.435, 0.006], [4.312, 8.925, 1.194], [2.161, 2.439, 9.146], [3.952, 5.007, 9.697], [4.522, 2.075, 0.327], [7.955, 0.298, 5.771], [5.215, 4.955, 7.439], [5.639, 4.295, 1.771]], "Si": [[2.766, 6.342, 3.856], [8.377, 9.709, 2.305], [10.08, 6.096, 5.342], [1.453, 2.551, 0.571], [6.105, 3.85, 3.231], [9.482, 5.598, 0.174], [4.192, 5.914, 8.267]], "Y": [[4.603, 0.939, 2.255], [2.034, 8.264, 7.851], [4.482, 3.527, 5.825], [0.727, 3.572, 7.787], [8.944, 1.838, 4.4], [6.137, 1.021, 7.12]]}}, "run_times": ["a learned potential's quench at 7 K/ps in LAMMPS, 4 melts to a run, 4 runs (400 atoms): 2,677 to 2,931 s each on 4 vCPUs (Intel Xeon).", "a learned potential's quench of 6 small cells in LAMMPS (81 atoms): 241 s on 4 vCPUs (AMD EPYC).", "r²SCAN relaxation, 6 runs (81 atoms): 24 to 74 s each on 16 vCPUs (AMD EPYC, Intel Xeon).", "r²SCAN single point, 6 runs (81 atoms): 6 to 12 s each on 16 vCPUs (AMD EPYC, Intel Xeon).", "HSE06 single point, 6 runs (81 atoms): 11 to 31 s each on 16 vCPUs (AMD EPYC, Intel Xeon)."]}